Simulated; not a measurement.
{"material": "Fm-3m RbBr(110) on P4mm BaTiO₃(110)", "family": "junctions of semiconductors and insulators", "design": {"substrate": "BaTiO3", "film": "RbBr", "fit": 1}, "method": "One abrupt interface between two stoichiometric slabs in vacuum, at 0 K, with the film strained to the substrate. Indices are on the axes of each space group's standard setting. Each crystal was relaxed beforehand in r²SCAN+rVV10 in VASP. The learned potential PET-MAD ranked its faces and endings, and with D3 chose the arrangement, and but for magnetic metals and some other magnets set the film's thinning and inner displacements and each slab's far face, which DFT holds as they are. r²SCAN+rVV10 in our DFT code (PAW, 480 eV, dipole correction) relaxed up to 6 Å on each side of the interface, and the same atoms of each slab alone, for up to three pairs of endings. The values are those of the pair with the highest work of separation less the cost of its two cuts, which is the potential's less what the bare slabs gain in DFT. Band edges are those of the unstrained bulk crystals in HSE06, plus any spin–orbit shift from r²SCAN in VASP, lined up by the atoms' potentials in each slab's middle, and followed to the interface along any field there.", "check_against_measurements": {"summary": "The valence offsets were compared with published measurements on 103 pairs, whatever face was measured, and the conduction offsets on 40, many of them derived from measured gaps. They were 0.91 and 0.93 eV off (root mean square). Half of the valence offsets were within 0.38 eV, but 19 missed by over 1 eV, and the worst by 3.9 eV. Sorted afterwards, those with a face that is said to be made neutral by a partly filled plane, or with a warning of a field, did no better than predicting no change, and those with a gap of over 6 eV were about 1.2 eV off. The work and the dipole are unchecked. About a fifth of the library was added after this comparison: most of its magnets, ordered alloys and semimetals, every crystal of over 24 atoms, and those with Pr, Nd or a noble gas.", "properties": {"valence offset": {"bar": "missed, with a mean error in a change of 0.92 eV, against a bar of 0.35 and 1.76 for predicting no change", "least_change_taken_as_resolved": "0.95 eV"}, "conduction offset": {"bar": "missed, with a mean error in a change of 0.70 eV, against a bar of 0.35 and 1.42 for predicting no change", "least_change_taken_as_resolved": "0.95 eV"}}}, "known_limit": "Our DFT code often warns that a k-mesh, which is shifted off Γ, lacks the crystal's symmetry. For 107 bulk crystals with that warning, the HSE06 gaps were within 0.1 eV of VASP's. Its effect on the slabs is untested.", "warnings": ["Nothing tests how far the two crystals would react in time, or whether this interface could be grown. Other faces, endings or oxygen contents can give very different values."], "caution": "Some of these results are doubtful; see the notes after them.", "substrate": {"formula": "BaTiO3", "space_group": "P4mm", "lattice_lengths_A": [3.976, 3.976, 4.038], "face": "(110)", "cells_in_the_ending": 1, "outer_planes_before_relaxing": "O, BaTiO at 1.4 Å, O₂ at 2.8 Å (the cut goes through a plane of O₂, and leaves it partly filled, with O)", "on_the_relaxed_bare_face": "each element's outermost atom lies at a depth of 0.0 Å for O, 1.0 Å for Ba and 1.2 Å for Ti", "hse06_gap_eV": 3.28, "r2scan_rvv10_gap_without_spin_orbit_coupling_eV": 2.21, "spin_orbit_coupling_included": true, "bare_ionisation_energy_eV": 6.91, "bare_electron_affinity_eV": 3.62}, "film": {"formula": "RbBr", "space_group": "Fm-3m", "lattice_lengths_A": [6.857, 6.857, 6.857], "face": "(110)", "cells_in_the_ending": 1, "outer_planes_before_relaxing": "RbBr, RbBr at 2.4 Å", "on_the_relaxed_bare_face": "each element's outermost atom lies at a depth of 0.0 Å for Br and 0.0 Å for Rb", "note": "The lattice lengths are the unstrained crystal's, and the bare levels the strained film's.", "hse06_gap_eV": 5.36, "r2scan_rvv10_gap_without_spin_orbit_coupling_eV": 4.85, "spin_orbit_coupling_included": true, "bare_ionisation_energy_eV": 6.45, "bare_electron_affinity_eV": 1.09}, "fit": "2 cells of RbBr(110) on 3 of BaTiO₃(110), with [001] along [1-11], in 68.1 Å² and 137 atoms; the film is strained by +2.0% and +0.4% in the plane and −1.0% along its normal", "values": {"valence_offset_eV": 0.25, "conduction_offset_eV": 2.32, "work_of_separation_J_per_m2": 0.63, "shortest_distance_across_A": 2.7, "interface_dipole_eV": -0.21, "alignment": "staggered (type II), with the lower conduction edge in BaTiO₃ and the higher valence edge in RbBr"}, "standard_errors": {}, "definitions": {"valence_offset_eV": "The film's valence edge less the substrate's.", "conduction_offset_eV": "The film's conduction edge less the substrate's.", "work_of_separation_J_per_m2": "The energy to part the interface into two relaxed slabs, with the film still strained.", "shortest_distance_across_A": "The shortest distance between an atom of the substrate and one of the film.", "interface_dipole_eV": "How far joining raises the film's levels against the substrate's, from where a common vacuum level puts them."}, "search": ["the learned potential PET-MAD, with D3's dispersion, relaxed 32 placings, and has a work of separation of 0.68 J/m² for this one", "BaTiO₃ ends, before relaxing and in one cell of its face, in O, BaTiO at 1.4 Å, O₂ at 2.8 Å (the cut goes through a plane of O₂, and leaves it partly filled, with O)", "RbBr ends, before relaxing and in one cell of its face, in RbBr, RbBr at 2.4 Å"], "other_endings": [], "bonding": "shortest distance across 2.70 Å (Rb–O, the film's atom first); contacts within 1.17 times their covalent radii and 0.7 Å of both atoms' shortest: Rb–O 8.8 per nm² at 2.70–3.11 Å, Br–Ti 1.5 per nm² at 2.99 Å, Br–Ba 5.9 per nm² at 3.29–3.45 Å", "structure": {"cell_A": [[4.038, 5.623, 0.0], [-8.076, 5.623, 0.0], [0.0, 0.0, 51.2]], "symbols": "O Ba Ti O O O Ba Ti O O O Ba Ti O O O Ba Ti O O O Ba Ti O O O Ba Ti O O O Ba Ti O O O Ba Ti O O O Ba Ti O O O Ba Ti O O O Ba Ti O O O Ba Ti O O O Ba Ti O O O Ba Ti O O O Ba Ti O O O Ba Ti O O O Ba Ti O O O Ba Ti O O O Ba Ti O O O Ba Ti O O O Ba Ti O O Rb Br Rb Br Rb Br Rb Br Rb Br Rb Br Rb Br Rb Br Rb Br Rb Br Rb Br Rb Br Rb Br Rb Br Rb Br Rb Br", "substrate_atoms": 105, "positions_from_the_learned_potential_A": [[-2.06, 7.02, 6.79], [-4.04, 5.62, 7.81], [-1.98, 8.22, 8.05], [-4.11, 2.93, 7.97], [-6.12, 4.35, 9.29], [-2.05, 7.08, 9.46], [-4.02, 8.41, 10.81], [-1.93, 5.54, 10.76], [-0.09, 5.61, 10.76], [-2.06, 7.03, 12.19], [-2.06, 9.84, 12.19], [-4.03, 5.62, 13.59], [-1.95, 8.43, 13.59], [-0.08, 8.43, 13.59], [-2.06, 9.84, 15.0], [-2.06, 7.03, 15.0], [-4.03, 8.43, 16.4], [-1.95, 5.62, 16.4], [-0.08, 5.62, 16.4], [-2.06, 7.03, 17.81], [-2.06, 9.84, 17.81], [-4.03, 5.62, 19.22], [-1.95, 8.43, 19.22], [-0.08, 8.43, 19.22], [-2.05, 9.86, 20.67], [-2.08, 7.08, 20.63], [-4.04, 8.43, 22.03], [-1.92, 5.57, 22.05], [-0.09, 5.68, 22.01], [-1.99, 7.05, 23.51], [-6.11, 4.37, 23.58], [-3.9, 5.77, 25.02], [-1.83, 8.43, 24.71], [-4.01, 3.0, 24.86], [-2.25, 7.89, 26.3], [-6.1, 7.02, 6.79], [-4.04, 11.24, 7.81], [-6.02, 8.22, 8.05], [-4.11, 8.55, 7.97], [1.96, 4.35, 9.29], [-6.09, 7.08, 9.46], [0.02, 2.79, 10.81], [-5.97, 5.54, 10.76], [-4.13, 5.61, 10.76], [-6.1, 7.03, 12.19], [1.97, 4.22, 12.19], [-8.06, 5.62, 13.59], [-5.99, 8.43, 13.59], [-4.12, 8.43, 13.59], [1.97, 4.22, 15.0], [-6.1, 7.03, 15.0], [0.01, 2.81, 16.4], [-5.99, 5.62, 16.4], [-4.12, 5.62, 16.4], [-6.1, 7.03, 17.81], [1.97, 4.22, 17.81], [-8.06, 5.62, 19.22], [-5.99, 8.43, 19.22], [-4.12, 8.43, 19.22], [1.96, 4.23, 20.63], [-6.09, 7.04, 20.61], [0.0, 2.81, 22.01], [-5.97, 5.62, 22.04], [-4.13, 5.66, 22.09], [-6.2, 7.07, 23.33], [1.88, 4.37, 23.44], [-4.12, 11.12, 24.88], [-6.1, 8.15, 24.85], [-4.31, 8.5, 24.69], [-6.11, 6.8, 25.99], [1.97, 7.02, 6.79], [-0.0, 5.62, 7.81], [-1.98, 2.59, 8.05], [-0.07, 2.93, 7.97], [-2.08, 4.35, 9.29], [-2.05, 1.46, 9.46], [0.02, 8.41, 10.81], [2.1, 5.54, 10.76], [3.95, 5.61, 10.76], [1.97, 7.03, 12.19], [-2.06, 4.22, 12.19], [0.01, 5.62, 13.59], [-1.95, 2.81, 13.59], [-0.08, 2.81, 13.59], [-2.06, 4.22, 15.0], [1.97, 7.03, 15.0], [-4.03, 2.81, 16.4], [2.09, 5.62, 16.4], [3.95, 5.62, 16.4], [1.97, 7.03, 17.81], [-2.06, 4.22, 17.81], [0.01, 5.62, 19.22], [-1.95, 2.81, 19.22], [-0.08, 2.81, 19.22], [-2.07, 4.26, 20.66], [-2.07, 1.46, 20.59], [-4.0, 2.83, 21.99], [2.07, 5.55, 22.03], [3.93, 5.61, 22.03], [-2.04, 1.47, 23.4], [-2.02, 4.36, 23.49], [0.08, 5.59, 24.94], [-1.94, 2.65, 24.8], [-0.04, 2.91, 24.89], [-2.09, 1.53, 26.12], [0.06, 4.77, 44.4], [-1.96, 1.96, 44.41], [0.07, 0.56, 42.12], [2.08, 3.37, 42.13], [0.06, 4.77, 39.69], [-1.96, 1.96, 39.69], [0.06, 0.55, 37.29], [2.08, 3.36, 37.29], [0.06, 4.77, 34.89], [-1.96, 1.96, 34.89], [0.06, 0.55, 32.49], [2.08, 3.36, 32.49], [0.05, 4.7, 30.3], [-2.05, 1.86, 30.41], [0.07, 1.51, 28.0], [2.09, 4.18, 27.38], [-3.98, 7.58, 44.4], [-5.99, 4.77, 44.41], [-3.97, 3.37, 42.12], [-1.95, 6.18, 42.13], [-3.98, 7.58, 39.69], [-6.0, 4.77, 39.69], [-3.98, 3.36, 37.29], [-1.96, 6.17, 37.29], [-3.98, 7.58, 34.89], [-6.0, 4.77, 34.89], [-3.98, 3.36, 32.49], [-1.96, 6.17, 32.49], [-3.83, 7.59, 28.83], [-5.97, 4.84, 29.78], [-0.1, 8.09, 27.93], [-1.88, 4.8, 27.48]], "relaxed_positions_A": [[-2.06, 7.02, 6.79], [-4.04, 5.62, 7.81], [-1.98, 8.22, 8.05], [-4.11, 2.93, 7.97], [-6.12, 4.35, 9.29], [-2.05, 7.08, 9.46], [-4.02, 8.41, 10.81], [-1.93, 5.54, 10.76], [-0.09, 5.61, 10.76], [-2.06, 7.03, 12.19], [-2.06, 9.84, 12.19], [-4.03, 5.62, 13.59], [-1.95, 8.43, 13.59], [-0.08, 8.43, 13.59], [-2.06, 9.84, 15.0], [-2.06, 7.03, 15.0], [-4.03, 8.43, 16.4], [-1.95, 5.62, 16.4], [-0.08, 5.62, 16.4], [-2.06, 7.03, 17.81], [-2.06, 9.84, 17.81], [-4.03, 5.62, 19.22], [-1.95, 8.43, 19.22], [-0.08, 8.43, 19.22], [-2.05, 9.86, 20.66], [-2.07, 7.08, 20.63], [-4.04, 8.44, 22.03], [-1.92, 5.58, 22.04], [-0.08, 5.68, 22.01], [-2.0, 7.05, 23.49], [-6.11, 4.38, 23.57], [-3.91, 5.76, 25.01], [-1.86, 8.42, 24.71], [-4.03, 2.99, 24.85], [-2.25, 7.82, 26.29], [-6.1, 7.02, 6.79], [-4.04, 11.24, 7.81], [-6.02, 8.22, 8.05], [-4.11, 8.55, 7.97], [1.96, 4.35, 9.29], [-6.09, 7.08, 9.46], [0.02, 2.79, 10.81], [-5.97, 5.54, 10.76], [-4.13, 5.61, 10.76], [-6.1, 7.03, 12.19], [1.97, 4.22, 12.19], [-8.06, 5.62, 13.59], [-5.99, 8.43, 13.59], [-4.12, 8.43, 13.59], [1.97, 4.22, 15.0], [-6.1, 7.03, 15.0], [0.01, 2.81, 16.4], [-5.99, 5.62, 16.4], [-4.12, 5.62, 16.4], [-6.1, 7.03, 17.81], [1.97, 4.22, 17.81], [-8.06, 5.62, 19.22], [-5.99, 8.43, 19.22], [-4.12, 8.43, 19.22], [1.97, 4.23, 20.62], [-6.1, 7.04, 20.6], [-0.0, 2.81, 22.02], [-5.97, 5.63, 22.04], [-4.13, 5.66, 22.08], [-6.19, 7.09, 23.32], [1.89, 4.37, 23.44], [-4.12, 11.15, 24.86], [-6.08, 8.16, 24.84], [-4.28, 8.5, 24.68], [-6.1, 6.81, 25.98], [1.97, 7.02, 6.79], [-0.0, 5.62, 7.81], [-1.98, 2.59, 8.05], [-0.07, 2.93, 7.97], [-2.08, 4.35, 9.29], [-2.05, 1.46, 9.46], [0.02, 8.41, 10.81], [2.1, 5.54, 10.76], [3.95, 5.61, 10.76], [1.97, 7.03, 12.19], [-2.06, 4.22, 12.19], [0.01, 5.62, 13.59], [-1.95, 2.81, 13.59], [-0.08, 2.81, 13.59], [-2.06, 4.22, 15.0], [1.97, 7.03, 15.0], [-4.03, 2.81, 16.4], [2.09, 5.62, 16.4], [3.95, 5.62, 16.4], [1.97, 7.03, 17.81], [-2.06, 4.22, 17.81], [0.01, 5.62, 19.22], [-1.95, 2.81, 19.22], [-0.08, 2.81, 19.22], [-2.06, 4.26, 20.65], [-2.07, 1.46, 20.59], [-4.0, 2.83, 22.0], [2.08, 5.56, 22.03], [3.93, 5.62, 22.03], [-2.05, 1.47, 23.39], [-2.03, 4.36, 23.49], [0.07, 5.61, 24.93], [-1.95, 2.66, 24.79], [-0.05, 2.9, 24.86], [-2.09, 1.52, 26.1], [0.06, 4.77, 44.38], [-1.96, 1.95, 44.39], [0.07, 0.55, 42.1], [2.08, 3.37, 42.11], [0.06, 4.76, 39.66], [-1.96, 1.95, 39.66], [0.06, 0.55, 37.26], [2.08, 3.36, 37.26], [0.06, 4.76, 34.86], [-1.96, 1.95, 34.86], [0.06, 0.55, 32.46], [2.08, 3.36, 32.46], [0.04, 4.68, 30.28], [-2.05, 1.85, 30.38], [0.05, 1.53, 27.97], [2.09, 4.19, 27.34], [-3.98, 7.58, 44.38], [-5.99, 4.76, 44.39], [-3.97, 3.36, 42.1], [-1.95, 6.18, 42.11], [-3.98, 7.58, 39.66], [-5.99, 4.76, 39.66], [-3.98, 3.36, 37.26], [-1.96, 6.17, 37.26], [-3.98, 7.58, 34.86], [-5.99, 4.76, 34.86], [-3.98, 3.36, 32.46], [-1.96, 6.17, 32.46], [-3.84, 7.59, 28.84], [-5.96, 4.84, 29.69], [-0.1, 8.07, 27.91], [-1.88, 4.75, 27.44]], "largest_force_eV_per_A": 0.046}, "notes_on_the_results": {"warnings": ["BaTiO₃'s bare levels, and so the dipole, are those of its partly filled plane, and may be far from a real surface's. So may the line-up, where the crystals hardly bond.", "The joined cell has rearranged, moving an atom of Br in RbBr by 1.4 Å, and another search could end elsewhere."]}, "run_times": ["structure search with the learned potential PET-MAD and D3 (137 atoms): 518 s on 16 vCPUs (AMD EPYC).", "r²SCAN+rVV10 potentials and edges of a bulk crystal in our DFT code, 2 runs (2 to 5 atoms): 4 to 7 s each on 16 vCPUs (AMD EPYC, Intel Xeon).", "HSE06 band edges of a bulk crystal in our DFT code, 2 runs (2 to 5 atoms): 5 to 14 s each on 16 vCPUs (AMD EPYC, Intel Xeon).", "r²SCAN+rVV10 relaxation of a slab in our DFT code, 3 runs (32 to 137 atoms): 35 to 759 s each on 16 vCPUs (AMD EPYC, Intel Xeon).", "r²SCAN+rVV10 single point of a slab in our DFT code, 3 runs (32 to 137 atoms): 21 to 203 s each on 16 vCPUs (AMD EPYC, Intel Xeon)."]}